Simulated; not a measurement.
{"property": "ideal hydrostatic tensile strength", "host": "CoAl", "host_structure": "B2", "load": "hydrostatic tension", "series": ["Ideal strengths of B2 CoAl", "The ideal strength of crystals in hydrostatic tension"], "definition": "The crystal is expanded, with its atoms relaxed and its shape set so that the stress is the same in every direction. The strain is the mean linear one. The x axis is along [1 0 0]. The ideal strength is the first peak of the true stress against the engineering strain, along a path that keeps the cell's periodicity and the symmetry that the load leaves. It is an upper bound for a crystal with no defects, and real ones usually fail far below it.", "method": "r²SCAN, PBEsol and RPBE each relaxed the crystal and followed its own path, in VASP 6.6.1 (a patched build), in a cell of 2 atoms with 6,750 k-points and Methfessel–Paxton smearing of 0.2 eV. All values are from plane waves to 600 eV and the PAW datasets Co_sv_GW and Al. Stresses were corrected for the basis's Pulay stress. An optimiser of ours relaxed whatever the load's symmetry leaves free, until what was left should change the stress by about 1% or 0.02 GPa, though a point, even the peak, can be some 6% high where the crystal is about to give way. A fall of under 2% or 0.12 GPa isn't counted as a peak. The peak is the highest calculated point, so its strain can be off by half a step, and its stress can be about 2% low. The runs had no spin. r²SCAN's path was tested near its highest stress, and further back if it was unstable there. The test took the phonons by finite displacements (Phonopy), at the 16 wavevectors of a supercell of 32 atoms with 125 k-points, and long waves in every direction from the elastic constants under that stress. It misses instabilities at other wavevectors, and any that has healed by that strain. Wavevectors are in the conventional cell's reciprocal vectors. There is no spin–orbit coupling, zero-point motion or temperature.", "known_errors": "Values of this sort haven't been checked against measurements. In a sample of cases, a finer k-mesh with less smearing moved most peaks by under 1%, but several metals' by up to 7%. Where a curve pauses, the mesh can also decide whether that pause counts as the first peak, and so change the value severalfold. Single points in a second code, our DFT code, on the same structures gave most peak stresses within 2%, and all over 1 GPa within 6%. A metal's first slope is less certain than its peak. ", "doubts": ["Some of these results are doubtful; see the notes after them."], "peak_stress_GPa": {"r2SCAN": 33.9, "PBEsol": 32.5, "RPBE": 28.2}, "agreement": "The methods span 5.7 GPa, or 18% of their mean size.", "strain_at_the_peak_percent": {"r2SCAN": 16.0, "PBEsol": 16.0, "RPBE": 16.0}, "how_the_path_ends": {"r2SCAN, PBEsol and RPBE": "The stress passes through a smooth peak."}, "earlier_instability": "In r²SCAN no tested phonon or long wave is clearly unstable at a strain of 12.0%, where the stress is 97% of its highest.", "peak_stress_over_three_times_the_bulk_modulus_r2SCAN": 0.057, "unstrained_crystal": {"space_group": "Pm-3m (221)", "conventional_cell_to_which_the_indices_refer": {"r2SCAN": {"a_ang": 2.82}, "PBEsol": {"a_ang": 2.824}, "RPBE": {"a_ang": 2.873}}, "three_times_the_bulk_modulus_from_the_elastic_constants_r2SCAN_GPa": 600, "the_same_from_a_parabola_through_the_path's_first_three_points_r2SCAN_GPa": 614, "structure_r2SCAN": {"cell_ang": [[2.82, 0.0, 0.0], [0.0, 2.82, 0.0], [0.0, 0.0, 2.82]], "atoms_ang": ["Co 0.000 0.000 0.000", "Al 1.410 1.410 1.410"]}}, "path_r2SCAN": {"columns": ["strain_percent", "stress_GPa", "energy_meV_per_atom", "volume_change_percent", "the_Co–Al_bond_that_stretches_most_ang"], "rows": ["0.0 | 0.0 | 0.0 | 0.0 | 2.442", "0.8 | 4.62 | 3.6 | 2.4 | 2.462", "2.0 | 10.5 | 23.1 | 6.1 | 2.491", "4.0 | 18.4 | 87.8 | 12.5 | 2.54", "6.0 | 24.2 | 186.4 | 19.1 | 2.589", "8.0 | 28.2 | 312.5 | 26.0 | 2.637", "10.0 | 31.0 | 459.9 | 33.1 | 2.686", "12.0 | 32.8 | 624.4 | 40.5 | 2.735", "14.0 | 33.7 | 802.0 | 48.2 | 2.784", "16.0 | 33.9 | 989.3 | 56.1 | 2.833", "18.0 | 33.7 | 1183.0 | 64.3 | 2.882", "20.0 | 33.1 | 1381.0 | 72.8 | 2.93"]}, "tests_of_stability_r2SCAN": {"columns": ["strain_percent", "lowest_phonon", "stiffness_of_the_softest_long_wave_GPa"], "rows": ["12.0 | 2.84 THz at q = (0.25, 0.25, 0.25) | 28.3"]}, "path_PBEsol_strain_percent_and_stress_GPa": "0.0 -0.01; 0.8 4.37; 2.0 10.1; 4.0 17.7; 6.0 23.2; 8.0 27.1; 10.0 29.8; 12.0 31.4; 14.0 32.3; 16.0 32.5; 18.0 32.3; 20.0 31.7", "path_RPBE_strain_percent_and_stress_GPa": "0.0 -0.06; 0.8 3.85; 2.0 8.86; 4.0 15.4; 6.0 20.1; 8.0 23.7; 10.0 25.9; 12.0 27.3; 14.0 28.0; 16.0 28.2; 18.0 27.9; 20.0 27.3", "at_the_highest_stress_r2SCAN": {"space_group": "Pm-3m (221)", "stresses_xx_yy_zz_yz_xz_xy_GPa_tension_positive": [33.9, 33.9, 33.9, 0.0, 0.0, 0.0], "bonds_in_the_cell_with_their_lengths_unstrained_and_here_ang": ["8 Co–Al: 2.44 to 2.83", "3 Co–Co: 2.82 to 3.27", "3 Al–Al: 2.82 to 3.27"], "structure": {"cell_ang": [[3.271, 0.0, 0.0], [0.0, 3.271, 0.0], [0.0, 0.0, 3.271]], "atoms_ang": ["Co 0.000 0.000 0.000", "Al 1.635 1.635 1.635"]}}, "notes_on_the_results": {"doubts": ["At the highest stress, r²SCAN has a state with moments of up to 1.6 μB that is 176.9 meV an atom lower. On the same structure its stress is about 25.2 GPa, against 33.9 without spin.", "That order isn't included."]}, "run_times": ["r²SCAN relaxation of the crystal, in VASP (2 atoms): 185 s on 16 vCPUs (Intel Xeon).", "r²SCAN relaxations along the path, in VASP (2 atoms): 447 s on 16 vCPUs (Intel Xeon).", "r²SCAN single point at the peak, and a trial of moments, in VASP (2 atoms): 114 s on 16 vCPUs (Intel Xeon).", "r²SCAN phonons and stiffness of the unstrained crystal, in VASP (32 atoms): 1,684 s on 32 vCPUs (AMD EPYC).", "r²SCAN phonons and stiffness of the strained crystal, in VASP (32 atoms): 2,465 s on 32 vCPUs (Intel Xeon).", "PBEsol relaxation of the crystal, in VASP (2 atoms): 27 s on 16 vCPUs (Intel Xeon).", "PBEsol relaxations along the path, in VASP (2 atoms): 293 s on 16 vCPUs (AMD EPYC).", "RPBE relaxation of the crystal, in VASP (2 atoms): 32 s on 16 vCPUs (Intel Xeon).", "RPBE relaxations along the path, in VASP (2 atoms): 454 s on 16 vCPUs (AMD EPYC)."]}